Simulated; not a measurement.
{"material": "amorphous Si₄₉La₄₆Ti₅ oxide", "family": "silicate, aluminate and oxynitride glasses", "design": {"Al": 0, "Mg": 0, "Sr": 0, "La": 46, "Y": 0, "Sc": 0, "Ta": 0, "Ti": 5, "nitrogen": 0}, "nominal_atomic_percent": {"Si": 17.69, "La": 16.61, "Ti": 1.8, "O": 63.9}, "method": "One small cell of this glass, which a learned potential quenched from the melt. r²SCAN in the DFT code relaxed the atoms without spin, in a cell whose volume the potential had set, and HSE06 was run on the result. A gap lies between a cell's highest filled and lowest empty levels at Γ, so tail and defect states count. The formation energy is from the elements' crystals and O₂ and N₂ molecules, with no correction. The quench is many orders of magnitude faster than any real melt's, and the glass has no hydrogen or pores, so a deposited film may be denser or lighter. This composition may crystallise or unmix when it is really melted.", "check_against_measurements": "None of these values has been checked against measurements.", "atoms_in_the_cell": {"La": 12, "O": 50, "Si": 14, "Ti": 2}, "shows_crystalline_order": false, "formation_energy_ev_per_atom": -3.319, "r2scan_gap_ev": 3.944, "hse06_gap_ev": 5.259, "relaxation": {"converged": true, "steps": 9, "energy_change_ev": -0.152, "largest_force_left_ev_per_angstrom": 0.04}, "structure_from_the_learned_potential": {"cubic_cell_side_angstrom": 10.438, "positions_angstrom": {"La": [[1.75, 0.307, 2.673], [0.52, 6.52, 7.391], [7.382, 5.935, 4.178], [4.725, 8.753, 0.556], [0.471, 1.4, 6.383], [8.059, 9.501, 2.277], [0.423, 7.673, 0.571], [0.767, 4.3, 3.11], [5.713, 2.035, 2.473], [6.519, 1.305, 9.071], [7.068, 6.475, 8.016], [4.324, 4.023, 6.539]], "O": [[1.865, 6.69, 9.321], [9.41, 10.134, 6.23], [1.591, 5.184, 0.951], [9.544, 9.793, 0.482], [0.252, 8.064, 5.374], [2.361, 1.665, 9.546], [2.403, 9.978, 7.932], [3.33, 8.759, 2.513], [4.773, 10.214, 8.967], [9.82, 6.245, 3.715], [2.914, 6.035, 6.693], [7.557, 4.695, 6.263], [9.222, 5.432, 8.724], [1.788, 6.878, 3.468], [0.015, 1.993, 3.945], [2.035, 9.698, 0.195], [1.575, 2.448, 1.657], [7.903, 1.302, 3.2], [6.747, 5.257, 0.857], [4.415, 10.434, 6.261], [10.407, 3.295, 9.864], [8.184, 8.495, 4.392], [0.316, 3.886, 7.271], [0.168, 8.797, 2.82], [4.334, 6.327, 3.209], [6.537, 7.581, 2.194], [6.659, 7.592, 10.047], [5.517, 4.146, 4.111], [8.795, 7.0, 1.128], [0.22, 0.409, 8.838], [6.095, 0.036, 1.272], [5.556, 4.734, 8.694], [8.43, 2.929, 8.109], [2.985, 2.171, 6.188], [8.528, 2.305, 5.597], [4.267, 4.009, 1.82], [6.185, 2.468, 6.924], [8.666, 3.866, 3.436], [1.981, 0.157, 4.991], [4.005, 1.134, 3.795], [2.869, 4.293, 4.12], [5.465, 6.362, 6.061], [4.328, 8.143, 7.565], [3.095, 4.208, 9.628], [8.029, 10.151, 8.754], [4.083, 6.301, 0.295], [3.571, 8.016, 5.053], [5.803, 2.764, 0.22], [8.641, 7.429, 6.653], [10.09, 8.308, 8.866]], "Si": [[3.305, 7.535, 3.539], [7.617, 3.15, 6.656], [8.851, 2.361, 3.97], [2.69, 5.681, 10.246], [3.418, 0.879, 5.292], [4.053, 7.116, 6.321], [9.106, 8.668, 5.712], [7.221, 6.807, 0.926], [9.469, 9.754, 9.287], [9.717, 3.906, 8.524], [1.786, 0.176, 9.325], [0.318, 7.536, 3.835], [4.0, 9.732, 7.653], [4.198, 4.687, 3.291]], "Ti": [[5.234, 4.504, 0.041], [1.697, 3.129, 0.024]]}}, "structure_relaxed_by_dft": {"cubic_cell_side_angstrom": 10.438, "positions_angstrom": {"La": [[1.687, 0.263, 2.647], [0.555, 6.55, 7.386], [7.458, 5.895, 4.162], [4.679, 8.768, 0.508], [0.416, 1.369, 6.4], [8.011, 9.507, 2.286], [0.32, 7.581, 0.588], [0.833, 4.284, 3.115], [5.686, 2.025, 2.467], [6.515, 1.363, 9.046], [7.093, 6.438, 8.03], [4.273, 4.012, 6.479]], "O": [[1.831, 6.673, 9.339], [9.333, 10.138, 6.175], [1.559, 5.209, 0.984], [9.593, 9.798, 0.545], [0.257, 8.085, 5.396], [2.391, 1.644, 9.48], [2.408, 9.912, 7.926], [3.311, 8.744, 2.503], [4.78, 10.268, 8.921], [9.902, 6.201, 3.743], [2.939, 6.076, 6.669], [7.671, 4.725, 6.226], [9.265, 5.45, 8.766], [1.846, 6.87, 3.592], [0.021, 1.96, 3.908], [2.078, 9.69, 0.189], [1.59, 2.433, 1.615], [7.888, 1.317, 3.197], [6.657, 5.288, 0.943], [4.368, 0.022, 6.223], [10.436, 3.275, 9.826], [8.199, 8.402, 4.371], [0.364, 3.956, 7.261], [0.187, 8.742, 2.825], [4.332, 6.297, 3.188], [6.383, 7.698, 2.143], [6.63, 7.589, 10.018], [5.529, 4.137, 4.124], [8.666, 7.019, 1.265], [0.25, 0.4, 8.846], [6.068, 0.071, 1.225], [5.569, 4.714, 8.729], [8.472, 2.957, 8.075], [2.891, 2.153, 6.166], [8.572, 2.326, 5.571], [4.234, 3.973, 1.854], [6.214, 2.527, 6.868], [8.709, 3.868, 3.414], [1.907, 0.105, 4.989], [3.896, 1.151, 3.773], [2.907, 4.286, 4.186], [5.497, 6.31, 6.093], [4.39, 8.155, 7.553], [3.085, 4.21, 9.655], [8.072, 10.246, 8.832], [4.068, 6.304, 0.295], [3.724, 8.039, 5.031], [5.791, 2.778, 0.235], [8.652, 7.455, 6.692], [10.058, 8.314, 8.931]], "Si": [[3.353, 7.533, 3.543], [7.661, 3.178, 6.62], [8.866, 2.357, 3.941], [2.666, 5.674, 10.281], [3.326, 0.868, 5.265], [4.116, 7.12, 6.312], [9.093, 8.651, 5.7], [7.099, 6.85, 0.948], [9.49, 9.785, 9.352], [9.757, 3.935, 8.499], [1.816, 0.139, 9.312], [0.37, 7.523, 3.877], [4.012, 9.738, 7.621], [4.21, 4.671, 3.307]], "Ti": [[5.211, 4.503, 0.05], [1.713, 3.073, 10.41]]}}, "run_times": ["a learned potential's quench at 7 K/ps in LAMMPS, 4 melts to a run, 4 runs (399 atoms): 2,380 to 4,492 s each on 4 vCPUs (AMD EPYC, Intel Xeon).", "a learned potential's quench of 6 small cells in LAMMPS (80 atoms): 350 s on 4 vCPUs (AMD EPYC).", "r²SCAN relaxation, 6 runs (78 to 83 atoms): 44 to 165 s each on 16 vCPUs (AMD EPYC, Intel Xeon).", "r²SCAN single point, 6 runs (78 to 83 atoms): 12 to 18 s each on 16 vCPUs (Intel Xeon).", "HSE06 single point, 6 runs (78 to 83 atoms): 20 to 47 s each on 16 vCPUs (AMD EPYC, Intel Xeon)."]}